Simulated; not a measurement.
{"material": "Pmc2₁ ScAlN₂(110) [wurtzite (10-10)] on P-4m2 InGaP₂(100) [zincblende (110)]", "family": "junctions of semiconductors and insulators", "design": {"substrate": "InGaP2", "film": "ScAlN2", "fit": 1}, "method": "One abrupt interface between two stoichiometric slabs in vacuum, at 0 K, with the film strained to the substrate. Indices are on the axes of each space group's standard setting. Each crystal was relaxed beforehand in r²SCAN+rVV10 in VASP. The learned potential PET-MAD ranked its faces and endings, and with D3 chose the arrangement, and but for magnetic metals and some other magnets set the film's thinning and inner displacements and each slab's far face, which DFT holds as they are. r²SCAN+rVV10 in our DFT code (PAW, 480 eV, dipole correction) relaxed up to 6 Å on each side of the interface, and the same atoms of each slab alone, for up to three pairs of endings. The values are those of the pair with the highest work of separation less the cost of its two cuts, which is the potential's less what the bare slabs gain in DFT. Band edges are those of the unstrained bulk crystals in HSE06, plus any spin–orbit shift from r²SCAN in VASP, lined up by the atoms' potentials in each slab's middle, and followed to the interface along any field there.", "check_against_measurements": {"summary": "The valence offsets were compared with published measurements on 103 pairs, whatever face was measured, and the conduction offsets on 40, many of them derived from measured gaps. They were 0.91 and 0.93 eV off (root mean square). Half of the valence offsets were within 0.38 eV, but 19 missed by over 1 eV, and the worst by 3.9 eV. Sorted afterwards, those with a face that is said to be made neutral by a partly filled plane, or with a warning of a field, did no better than predicting no change, and those with a gap of over 6 eV were about 1.2 eV off. The work and the dipole are unchecked. About a fifth of the library was added after this comparison: most of its magnets, ordered alloys and semimetals, every crystal of over 24 atoms, and those with Pr, Nd or a noble gas.", "properties": {"valence offset": {"bar": "missed, with a mean error in a change of 0.92 eV, against a bar of 0.35 and 1.76 for predicting no change", "least_change_taken_as_resolved": "0.95 eV"}, "conduction offset": {"bar": "missed, with a mean error in a change of 0.70 eV, against a bar of 0.35 and 1.42 for predicting no change", "least_change_taken_as_resolved": "0.95 eV"}}}, "warnings": ["Under this face, InGaP₂'s ordered cell has planes with unlike shares of In and Ga, where a random alloy's are alike. So its bare levels and the values belong to this ordering and ending, and needn't be the alloy's.", "InGaP₂ is a small ordered cell, which stands for a crystal whose mixed atoms are usually disordered. Its gap and band edges may differ from a random one's by a few tenths of an eV.", "ScAlN₂ is a small ordered cell, which stands for a crystal whose mixed atoms are usually disordered. Its gap and band edges may differ from a random one's by a few tenths of an eV.", "Nothing tests how far the two crystals would react in time, or whether this interface could be grown. Other faces, endings or oxygen contents can give very different values."], "substrate": {"formula": "InGaP2", "space_group": "P-4m2", "lattice_lengths_A": [3.985, 3.985, 5.709], "face": "(100)", "cells_in_the_ending": 1, "outer_planes_before_relaxing": "InP, GaP at 2.0 Å", "on_the_relaxed_bare_face": "each element's outermost atom lies at a depth of 0.0 Å for P, 0.6 Å for In and 2.1 Å for Ga", "hse06_gap_eV": 1.78, "r2scan_rvv10_gap_without_spin_orbit_coupling_eV": 1.39, "spin_orbit_coupling_included": true, "bare_ionisation_energy_eV": 5.42, "bare_electron_affinity_eV": 3.63}, "film": {"formula": "ScAlN2", "space_group": "Pmc2_1", "lattice_lengths_A": [3.322, 5.916, 4.934], "face": "(110)", "cells_in_the_ending": 1, "outer_planes_before_relaxing": "ScAlN₂, ScAlN₂ at 1.0 Å, ScAlN₂ at 3.0 Å", "on_the_relaxed_bare_face": "each element's outermost atom lies at a depth of 0.0 Å for Sc, 0.1 Å for N and 0.4 Å for Al", "note": "The lattice lengths are the unstrained crystal's, and the bare levels the strained film's.", "hse06_gap_eV": 4.21, "r2scan_rvv10_gap_without_spin_orbit_coupling_eV": 3.37, "spin_orbit_coupling_included": false, "bare_ionisation_energy_eV": 5.21, "bare_electron_affinity_eV": 1.0}, "fit": "2 cells of ScAlN₂(110) on 3 of InGaP₂(100), with [1-10] along [011], in 68.2 Å² and 184 atoms; the film is strained by +2.7% and −0.8% in the plane and −1.5% along its normal", "values": {"valence_offset_eV": -1.4, "conduction_offset_eV": 1.03, "work_of_separation_J_per_m2": 1.26, "shortest_distance_across_A": 1.75, "interface_dipole_eV": -1.61, "alignment": "straddling (type I), with the lower conduction edge in InGaP₂ and the higher valence edge in InGaP₂"}, "standard_errors": {}, "definitions": {"valence_offset_eV": "The film's valence edge less the substrate's.", "conduction_offset_eV": "The film's conduction edge less the substrate's.", "work_of_separation_J_per_m2": "The energy to part the interface into two relaxed slabs, with the film still strained.", "shortest_distance_across_A": "The shortest distance between an atom of the substrate and one of the film.", "interface_dipole_eV": "How far joining raises the film's levels against the substrate's, from where a common vacuum level puts them."}, "search": ["the learned potential PET-MAD, with D3's dispersion, relaxed 32 placings of 2 pairs of endings, and has a work of separation of 1.09 J/m² for this one", "InGaP₂ ends, before relaxing and in one cell of its face, in InP, GaP at 2.0 Å", "ScAlN₂ ends, before relaxing and in one cell of its face, in ScAlN₂, ScAlN₂ at 1.0 Å, ScAlN₂ at 3.0 Å", "InGaP₂'s indices are on its ordered cell's axes, and its (100) is the (110) face of its parent zincblende", "ScAlN₂'s indices are on its ordered cell's axes, and its (110) is the (10-10) face of its parent wurtzite"], "other_endings": ["in the same DFT with InGaP₂ ending in GaP, InP at 2.0 Å, which ranks 0.18 J/m² behind: valence offset −1.48 eV, conduction offset +0.95 eV, dipole −2.03 eV and work of separation 1.08 J/m², with a bare ionisation energy of 5.76 eV for InGaP₂ and N–P nearest across (its joined cell's furthest atom, of Ga, moved 0.69 Å)"], "bonding": "shortest distance across 1.75 Å (N–P, the film's atom first); contacts within 1.17 times their covalent radii and 0.7 Å of both atoms' shortest: N–P 1.5 per nm² at 1.75 Å, N–In 2.9 per nm² at 2.24–2.27 Å, Sc–P 2.9 per nm² at 2.50–2.79 Å, Al–In 1.5 per nm² at 2.66 Å", "structure": {"cell_A": [[3.985, 5.709, 0.0], [-7.969, 5.709, 0.0], [0.0, 0.0, 56.0]], "symbols": "Ga P In P Ga P In P Ga P In P Ga P In P Ga P In P Ga P In P Ga P In P Ga P In P Ga P In P Ga P In P Ga P In P Ga P In P Ga P In P Ga P In P Ga P In P Ga P In P Ga P In P Ga P In P N Sc Al N N Al Sc N N Sc Al N N Al Sc N N Sc Al N N Al Sc N N Sc Al N N Al Sc N N Sc Al N N Al Sc N N Sc Al N N Al Sc N N Sc Al N N Al Sc N N Sc Al N N Al Sc N N Sc Al N N Al Sc N N Sc Al N N Al Sc N N Sc Al N N Al Sc N N Sc Al N N Al Sc N N Sc Al N N Al Sc N N Sc Al N N Al Sc N", "substrate_atoms": 72, "positions_from_the_learned_potential_A": [[-2.0, 8.21, 7.53], [-3.99, 7.16, 6.83], [-3.98, 5.73, 8.97], [-1.99, 9.89, 9.14], [-1.99, 8.55, 11.12], [-3.98, 7.23, 11.05], [-3.98, 5.71, 13.08], [-1.99, 9.87, 13.08], [-1.99, 8.56, 15.07], [-3.98, 7.26, 15.07], [-3.98, 5.71, 17.06], [-1.99, 9.87, 17.06], [-1.99, 8.56, 19.05], [-3.98, 7.26, 19.05], [-3.98, 5.71, 21.05], [-1.99, 9.87, 21.05], [-1.99, 8.56, 23.04], [-3.98, 7.26, 23.04], [-4.0, 5.68, 25.03], [-1.98, 9.79, 25.15], [-2.0, 8.44, 27.2], [-4.04, 7.22, 27.02], [-4.1, 5.83, 29.1], [-2.08, 9.79, 29.25], [-5.98, 8.21, 7.53], [-0.0, 1.45, 6.83], [0.0, 0.02, 8.97], [1.99, 4.18, 9.14], [-5.97, 8.55, 11.12], [0.0, 1.52, 11.05], [0.0, 0.0, 13.08], [1.99, 4.16, 13.08], [1.99, 2.85, 15.07], [-0.0, 1.55, 15.07], [0.0, 0.0, 17.06], [1.99, 4.16, 17.06], [1.99, 2.85, 19.05], [-0.0, 1.55, 19.05], [0.0, 0.0, 21.05], [1.99, 4.16, 21.05], [1.99, 2.85, 23.04], [-0.0, 1.55, 23.04], [-3.95, 11.37, 24.98], [1.97, 4.21, 24.94], [2.0, 2.87, 26.84], [-0.03, 1.63, 26.87], [-0.07, 0.11, 28.81], [2.15, 3.89, 28.86], [-2.0, 2.5, 7.53], [-0.0, 7.16, 6.83], [0.0, 5.73, 8.97], [-1.99, 4.18, 9.14], [-1.99, 2.84, 11.12], [0.0, 7.23, 11.05], [0.0, 5.71, 13.08], [-1.99, 4.16, 13.08], [-1.99, 2.85, 15.07], [-0.0, 7.26, 15.07], [0.0, 5.71, 17.06], [-1.99, 4.16, 17.06], [-1.99, 2.85, 19.05], [-0.0, 7.26, 19.05], [0.0, 5.71, 21.05], [-1.99, 4.16, 21.05], [-1.99, 2.85, 23.04], [-0.0, 7.26, 23.04], [0.01, 5.8, 25.1], [-1.96, 4.22, 24.95], [-1.99, 3.0, 26.94], [0.1, 7.31, 27.18], [0.39, 5.62, 29.07], [-1.95, 4.48, 28.77], [2.29, 3.35, 48.99], [0.7, 4.56, 49.17], [-1.11, 1.68, 48.76], [0.36, 0.76, 49.12], [-0.77, 3.41, 48.29], [-2.28, 4.57, 48.26], [-4.25, 10.41, 48.29], [1.5, 6.28, 48.19], [-6.57, 7.59, 46.29], [-0.31, 3.21, 46.26], [1.81, 6.05, 46.27], [3.41, 5.06, 46.26], [-1.73, 1.97, 45.46], [-3.22, 3.15, 45.38], [-5.22, 9.01, 45.4], [0.55, 4.93, 45.36], [-7.52, 6.19, 43.48], [-1.29, 1.79, 43.46], [0.84, 4.67, 43.46], [2.43, 3.66, 43.4], [1.28, 6.27, 42.59], [-0.2, 7.46, 42.54], [-6.19, 7.61, 42.54], [-0.42, 3.53, 42.51], [-4.49, 10.53, 40.63], [1.74, 6.13, 40.61], [-0.11, 3.3, 40.61], [1.48, 2.29, 40.55], [0.32, 4.9, 39.74], [-1.15, 6.09, 39.68], [-7.14, 6.24, 39.68], [-1.37, 2.16, 39.66], [-5.44, 9.16, 37.77], [0.78, 4.76, 37.75], [-1.07, 1.93, 37.75], [0.52, 0.92, 37.7], [-0.63, 3.54, 36.89], [-2.11, 4.72, 36.83], [-4.11, 10.58, 36.83], [1.66, 6.5, 36.81], [-6.42, 7.77, 34.93], [-0.22, 3.36, 34.87], [1.94, 6.25, 34.94], [3.54, 5.23, 34.85], [-1.65, 2.11, 34.0], [-3.1, 3.33, 34.02], [-5.07, 9.16, 34.04], [0.66, 5.17, 34.03], [-7.31, 6.33, 32.15], [-1.14, 1.79, 32.03], [0.98, 4.86, 32.19], [2.58, 3.87, 32.06], [1.19, 6.41, 31.07], [-0.06, 7.62, 31.55], [-6.24, 7.98, 31.06], [-0.22, 3.55, 31.59], [-1.7, 6.21, 48.99], [-3.28, 7.41, 49.17], [-5.1, 4.54, 48.76], [-3.62, 3.61, 49.12], [-4.75, 6.27, 48.29], [-6.27, 7.43, 48.26], [-0.26, 7.56, 48.29], [-2.49, 9.13, 48.19], [-2.59, 4.73, 46.29], [-4.3, 6.07, 46.26], [-2.17, 8.9, 46.27], [-0.58, 7.91, 46.26], [-5.72, 4.82, 45.46], [-7.2, 6.0, 45.38], [-1.24, 6.16, 45.4], [-3.44, 7.78, 45.36], [-3.53, 3.33, 43.48], [-5.28, 4.64, 43.46], [-3.14, 7.52, 43.46], [-1.55, 6.51, 43.4], [-2.71, 9.13, 42.59], [-4.18, 10.32, 42.54], [-2.2, 4.76, 42.54], [-4.4, 6.38, 42.51], [-0.5, 7.67, 40.63], [-2.25, 8.98, 40.61], [-4.1, 6.15, 40.61], [-2.51, 5.14, 40.55], [-3.66, 7.76, 39.74], [-5.14, 8.95, 39.68], [-3.16, 3.39, 39.68], [-5.36, 5.01, 39.66], [-1.46, 6.3, 37.77], [-3.2, 7.61, 37.75], [-5.05, 4.79, 37.75], [-3.46, 3.78, 37.7], [-4.62, 6.39, 36.89], [-6.09, 7.58, 36.83], [-0.13, 7.73, 36.83], [-2.33, 9.36, 36.81], [-2.45, 4.9, 34.92], [-4.18, 6.22, 34.91], [-2.03, 9.12, 34.9], [-0.48, 8.07, 34.83], [-5.57, 5.0, 34.01], [-7.04, 6.19, 34.04], [-1.17, 6.33, 34.01], [-3.29, 7.98, 33.89], [-3.49, 3.56, 32.12], [-5.2, 4.96, 32.0], [-3.08, 7.71, 31.94], [-1.54, 6.66, 31.94], [-2.6, 9.34, 30.91], [-4.04, 10.53, 31.29], [-1.9, 4.66, 31.25], [-4.44, 6.72, 31.1]], "relaxed_positions_A": [[-2.0, 8.21, 7.53], [-3.99, 7.16, 6.83], [-3.98, 5.73, 8.97], [-1.99, 9.89, 9.14], [-1.99, 8.55, 11.12], [-3.98, 7.23, 11.05], [-3.98, 5.71, 13.08], [-1.99, 9.87, 13.08], [-1.99, 8.56, 15.07], [-3.98, 7.26, 15.07], [-3.98, 5.71, 17.06], [-1.99, 9.87, 17.06], [-1.99, 8.56, 19.05], [-3.98, 7.26, 19.05], [-3.98, 5.71, 21.05], [-1.99, 9.87, 21.05], [-1.99, 8.56, 23.04], [-3.98, 7.26, 23.04], [-4.03, 5.67, 25.03], [-2.01, 9.77, 25.17], [-2.06, 8.41, 27.28], [-4.1, 7.17, 27.06], [-4.2, 5.76, 29.16], [-1.55, 9.12, 29.66], [-5.98, 8.21, 7.53], [-0.0, 1.45, 6.83], [0.0, 0.02, 8.97], [1.99, 4.18, 9.14], [-5.97, 8.55, 11.12], [0.0, 1.52, 11.05], [0.0, 0.0, 13.08], [1.99, 4.16, 13.08], [1.99, 2.85, 15.07], [0.0, 1.55, 15.07], [0.0, 0.0, 17.06], [1.99, 4.16, 17.06], [1.99, 2.85, 19.05], [0.0, 1.55, 19.05], [0.0, 0.0, 21.05], [1.99, 4.16, 21.05], [1.99, 2.85, 23.04], [0.0, 1.55, 23.04], [-3.97, 11.37, 24.98], [1.96, 4.21, 24.94], [1.96, 2.86, 26.84], [-0.08, 1.65, 26.84], [0.0, 0.2, 28.85], [2.24, 3.9, 28.85], [-2.0, 2.5, 7.53], [-0.0, 7.16, 6.83], [0.0, 5.73, 8.97], [-1.99, 4.18, 9.14], [-1.99, 2.84, 11.12], [0.0, 7.23, 11.05], [0.0, 5.71, 13.08], [-1.99, 4.16, 13.08], [-1.99, 2.85, 15.07], [0.0, 7.26, 15.07], [0.0, 5.71, 17.06], [-1.99, 4.16, 17.06], [-1.99, 2.85, 19.05], [0.0, 7.26, 19.05], [0.0, 5.71, 21.05], [-1.99, 4.16, 21.05], [-1.99, 2.85, 23.04], [0.0, 7.26, 23.04], [0.0, 5.81, 25.1], [-1.98, 4.24, 24.95], [-2.02, 3.03, 26.95], [0.08, 7.32, 27.16], [0.45, 5.63, 29.06], [-1.93, 4.52, 28.78], [2.29, 3.39, 49.03], [0.71, 4.6, 49.2], [-1.11, 1.72, 48.8], [0.37, 0.8, 49.15], [-0.76, 3.45, 48.33], [-2.28, 4.61, 48.29], [-4.24, 10.45, 48.32], [1.51, 6.32, 48.23], [-6.57, 7.63, 46.33], [-0.3, 3.25, 46.3], [1.82, 6.09, 46.31], [3.42, 5.1, 46.3], [-1.72, 2.01, 45.49], [-3.21, 3.19, 45.42], [-5.22, 9.05, 45.44], [0.56, 4.97, 45.39], [-7.51, 6.23, 43.51], [-1.29, 1.83, 43.5], [0.85, 4.71, 43.5], [2.44, 3.7, 43.44], [1.28, 6.31, 42.63], [-0.19, 7.5, 42.57], [-6.18, 7.65, 42.57], [-0.41, 3.57, 42.55], [-4.48, 10.57, 40.66], [1.74, 6.17, 40.64], [-0.11, 3.34, 40.64], [1.48, 2.33, 40.59], [0.33, 4.94, 39.78], [-1.14, 6.13, 39.72], [-7.14, 6.28, 39.72], [-1.37, 2.2, 39.7], [-5.44, 9.2, 37.81], [0.79, 4.8, 37.79], [-1.06, 1.97, 37.79], [0.53, 0.96, 37.73], [-0.63, 3.58, 36.92], [-2.1, 4.77, 36.86], [-4.11, 10.62, 36.86], [1.66, 6.54, 36.84], [-6.42, 7.82, 34.97], [-0.21, 3.41, 34.88], [1.96, 6.29, 34.97], [3.56, 5.25, 34.9], [-1.62, 2.15, 34.07], [-3.08, 3.36, 34.05], [-5.08, 9.21, 34.04], [0.69, 5.21, 34.05], [-7.37, 6.4, 32.2], [-1.21, 1.87, 32.07], [0.99, 4.92, 32.17], [2.59, 3.92, 32.05], [1.19, 6.46, 31.04], [-0.14, 7.75, 31.29], [-6.24, 7.99, 31.07], [-0.22, 3.6, 31.62], [-1.69, 6.25, 49.03], [-3.27, 7.45, 49.2], [-5.09, 4.58, 48.8], [-3.61, 3.65, 49.15], [-4.75, 6.31, 48.33], [-6.26, 7.47, 48.29], [-0.26, 7.6, 48.32], [-2.48, 9.18, 48.23], [-2.58, 4.78, 46.33], [-4.29, 6.11, 46.3], [-2.16, 8.94, 46.31], [-0.57, 7.95, 46.3], [-5.71, 4.86, 45.49], [-7.2, 6.05, 45.42], [-1.23, 6.2, 45.44], [-3.43, 7.82, 45.39], [-3.52, 3.37, 43.51], [-5.27, 4.68, 43.5], [-3.14, 7.56, 43.5], [-1.54, 6.55, 43.44], [-2.7, 9.17, 42.63], [-4.17, 10.36, 42.57], [-2.2, 4.8, 42.57], [-4.4, 6.42, 42.55], [-0.5, 7.71, 40.66], [-2.24, 9.02, 40.64], [-4.09, 6.2, 40.64], [-2.5, 5.18, 40.59], [-3.66, 7.8, 39.78], [-5.13, 8.99, 39.72], [-3.15, 3.43, 39.72], [-5.35, 5.06, 39.7], [-1.45, 6.34, 37.81], [-3.2, 7.65, 37.79], [-5.05, 4.83, 37.79], [-3.46, 3.82, 37.73], [-4.61, 6.43, 36.92], [-6.08, 7.62, 36.86], [-0.12, 7.77, 36.86], [-2.32, 9.4, 36.84], [-2.43, 4.96, 34.95], [-4.17, 6.26, 34.93], [-2.03, 9.15, 34.93], [-0.47, 8.12, 34.89], [-5.57, 5.04, 34.06], [-7.04, 6.24, 34.06], [-1.13, 6.39, 34.0], [-3.3, 8.02, 33.96], [-3.44, 3.58, 32.18], [-5.17, 4.94, 32.05], [-3.08, 7.7, 32.02], [-1.51, 6.69, 31.99], [-2.62, 9.32, 31.04], [-3.99, 10.57, 31.3], [-1.9, 4.73, 31.27], [-4.45, 6.72, 31.17]], "largest_force_eV_per_A": 0.023}, "run_times": ["structure search with the learned potential PET-MAD and D3 (184 atoms): 683 s on 16 vCPUs (AMD EPYC).", "r²SCAN+rVV10 potentials and edges of a bulk crystal in our DFT code, 2 runs (4 to 8 atoms): 4 to 5 s each on 16 vCPUs (AMD EPYC).", "HSE06 band edges of a bulk crystal in our DFT code, 2 runs (4 to 8 atoms): 5 to 8 s each on 16 vCPUs (AMD EPYC).", "r²SCAN+rVV10 relaxation of a slab in our DFT code, 5 runs (72 to 184 atoms): 43 to 397 s each on 16 vCPUs (AMD EPYC, Intel Xeon).", "r²SCAN+rVV10 single point of a slab in our DFT code, 5 runs (72 to 184 atoms): 25 to 216 s each on 16 vCPUs (AMD EPYC, Intel Xeon)."]}